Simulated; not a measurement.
{"series": "Ordered monolayers: R = phenyl; bare Nb(110); 5.21 molecules per nm²", "what_changes": "the head", "about": "These values are gathered from the members' own records, and the series may have further members that aren't given here. A pair of members is compared in the methods that have both. The methods disagree on it if two put it in opposite orders, each by more than any stated margin, and it's otherwise too close to tell if one is within that margin. Signs are counted likewise. A percentage is null where the mean size is within the margin. Agreement between methods doesn't show that they're right.", "quantities": [{"quantity": "the energy of the equation, per molecule, in eV", "methods_and_checks": ["Plane-wave PAW DFT in VASP 6.6.1, at 0 K with no vibrations. rev-vdW-DF2 relaxed the structures, and r²SCAN+rVV10, optB88-vdW and BEEF-vdW are single points on those. These calculations missed our marks against measured monolayers, as their changes of work function are off by 69 to 87%, mostly too negative, and their energies are unchecked. A second, harder search of 55 random layers found a packing over 0.1 eV lower for 3 of them, by up to 0.3 eV (16%). It moved their changes of work function, which depend strongly on the packing, by about 0.14 eV (12%) on average, and by up to 1.6 eV."], "members": [{"member": "R–COOH → RCOO* + ½ H₂", "note": "A carboxylate has bent over, and binds through its carbon too, with two single C–O bonds. Its dipole is unlike the upright form's.", "rev-vdW-DF2": -3.01, "r²SCAN+rVV10": -3.36, "optB88-vdW": -3.17, "BEEF-vdW": -2.16}, {"member": "R–PO(OH)₂ → RPO₃H* + ½ H₂", "note": "This layer is overcrowded: in rev-vdW-DF2 that of 4.34 per nm², at -3.59 eV a molecule, is lower even per area. Another packing fell 0.71 eV a molecule lower in rev-vdW-DF2, as an acidic H went to a metal atom, or came free, so this layer may not last.", "rev-vdW-DF2": -2.81, "r²SCAN+rVV10": -3.09, "optB88-vdW": -3.07, "BEEF-vdW": -1.99}, {"member": "R–SH → RS* + ½ H₂", "rev-vdW-DF2": -2.84, "r²SCAN+rVV10": -3.1, "optB88-vdW": -2.91, "BEEF-vdW": -2.32}], "agreement": {"margin": 0.1, "all methods": {"on_each_member's_sign": {"agree": 3, "disagree": 0}, "on_each_pair's_order": {"agree": 0, "disagree": 2, "too_close_to_tell": 1}}, "r²SCAN+rVV10 against rev-vdW-DF2": {"on_each_member's_sign": {"agree": 3, "disagree": 0}, "on_each_pair's_order": {"agree": 2, "disagree": 0, "too_close_to_tell": 1}, "mean_difference": -0.297, "mean_absolute_difference_as_percent_of_the_mean_size": 10.3, "mean_absolute_difference_in_changes_between_members_as_percent_of_their_mean_size": 45.0}, "optB88-vdW against rev-vdW-DF2": {"on_each_member's_sign": {"agree": 3, "disagree": 0}, "on_each_pair's_order": {"agree": 1, "disagree": 0, "too_close_to_tell": 2}, "mean_difference": -0.163, "mean_absolute_difference_as_percent_of_the_mean_size": 5.7, "mean_absolute_difference_in_changes_between_members_as_percent_of_their_mean_size": 95.0}, "BEEF-vdW against rev-vdW-DF2": {"on_each_member's_sign": {"agree": 3, "disagree": 0}, "on_each_pair's_order": {"agree": 1, "disagree": 1, "too_close_to_tell": 1}, "mean_difference": 0.73, "mean_absolute_difference_as_percent_of_the_mean_size": 25.3, "mean_absolute_difference_in_changes_between_members_as_percent_of_their_mean_size": 165.0}}}, {"quantity": "the change of work function, in eV", "methods_and_checks": ["Plane-wave PAW DFT in VASP 6.6.1, at 0 K with no vibrations. rev-vdW-DF2 relaxed the structures, and r²SCAN+rVV10, optB88-vdW and BEEF-vdW are single points on those. These calculations missed our marks against measured monolayers, as their changes of work function are off by 69 to 87%, mostly too negative, and their energies are unchecked. A second, harder search of 55 random layers found a packing over 0.1 eV lower for 3 of them, by up to 0.3 eV (16%). It moved their changes of work function, which depend strongly on the packing, by about 0.14 eV (12%) on average, and by up to 1.6 eV."], "members": [{"member": "R–COOH → RCOO* + ½ H₂", "note": "A carboxylate has bent over, and binds through its carbon too, with two single C–O bonds. Its dipole is unlike the upright form's.", "rev-vdW-DF2": -1.06, "r²SCAN+rVV10": -1.16, "optB88-vdW": -0.99, "BEEF-vdW": -0.92}, {"member": "R–PO(OH)₂ → RPO₃H* + ½ H₂", "note": "This layer is overcrowded: in rev-vdW-DF2 that of 4.34 per nm², at -3.59 eV a molecule, is lower even per area. Another packing fell 0.71 eV a molecule lower in rev-vdW-DF2, as an acidic H went to a metal atom, or came free, so this layer may not last.", "rev-vdW-DF2": -2.65, "r²SCAN+rVV10": -2.88, "optB88-vdW": -2.62, "BEEF-vdW": -2.54}, {"member": "R–SH → RS* + ½ H₂", "rev-vdW-DF2": -1.93, "r²SCAN+rVV10": -2.1, "optB88-vdW": -1.89, "BEEF-vdW": -1.82}], "agreement": {"margin": 0.3, "all methods": {"on_each_member's_sign": {"agree": 3, "disagree": 0}, "on_each_pair's_order": {"agree": 3, "disagree": 0}}, "r²SCAN+rVV10 against rev-vdW-DF2": {"on_each_member's_sign": {"agree": 3, "disagree": 0}, "on_each_pair's_order": {"agree": 3, "disagree": 0}, "mean_difference": -0.167, "mean_absolute_difference_as_percent_of_the_mean_size": 8.9, "mean_absolute_difference_in_changes_between_members_as_percent_of_their_mean_size": 8.2}, "optB88-vdW against rev-vdW-DF2": {"on_each_member's_sign": {"agree": 3, "disagree": 0}, "on_each_pair's_order": {"agree": 3, "disagree": 0}, "mean_difference": 0.0467, "mean_absolute_difference_as_percent_of_the_mean_size": 2.5, "mean_absolute_difference_in_changes_between_members_as_percent_of_their_mean_size": 2.5}, "BEEF-vdW against rev-vdW-DF2": {"on_each_member's_sign": {"agree": 3, "disagree": 0}, "on_each_pair's_order": {"agree": 3, "disagree": 0}, "mean_difference": 0.12, "mean_absolute_difference_as_percent_of_the_mean_size": 6.4, "mean_absolute_difference_in_changes_between_members_as_percent_of_their_mean_size": 1.9}}}]}